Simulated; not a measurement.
{"property": "cleavage with guests", "host": "GaN", "host_structure": "wurtzite", "plane": "(1 0 -1 0)", "guest": "Se on N sites", "coverage": "1.51 per nm², which is 1 in 4 of the plane's own cells", "series": ["The cleavage of wurtzite GaN on (1 0 -1 0), with guests on N sites, 1 in 4 cells", "The cleavage of wurtzite GaN on (1 0 -1 0), with Se on N sites"], "definition": "The guests lie in an ordered sheet at the cut. The work of separation is the energy to part the crystal at a cut, per unit area, and so is the sum of the two new faces' energies. The rigid one moves the two sides apart with no atom relaxed, and the traction is its slope with the opening. The relaxed work's change for each guest is the guest's energy on the new face less that in the crystal, which is the segregation energy in Rice and Wang's theory of embrittlement. A negative one weakens the crystal. The number of guests is fixed, as in a fast fracture, and every cell is neutral. The relaxed work takes them from their lowest form in the crystal to their lowest on a face, and the rigid one parts the crystal as it has relaxed around them. The rigid values are those of one cut. The cut one layer further along, or one that leaves the guests on the other half, can be weaker. Other defects of the same atoms in the crystal, such as an interstitial guest beside a vacancy, weren't searched, and may be lower. The z axis is the plane's normal, so a slab's upper face is (1 0 -1 0).", "method": "r²SCAN in VASP 6.6.1 (a patched build), on 64 sites that are 11.0 Å thick, in a cell of 8.22 × 8.22 Å at 78°, with about 12.5 Å of vacuum once they're apart. The learned potential PET-MAD ranked the plane's cuts, of which r²SCAN's lowest was taken, and searched the clean faces for a reconstruction in this cell. It then relaxed the guest from the faces' outermost N sites, and from each sort of N site in the crystal, in 54 relaxations. r²SCAN relaxed the lowest forms, and every value and structure here is DFT's. In the crystal the plane's lattice and the cell's lean were held, and its height relaxed on the coarser mesh, so the traction at no opening isn't quite zero. Moments were tried with the guest in the crystal and on a face. Proposed forms in which a layer peels off were left out, since in a metastable crystal they begin another phase. So were clean faces on which the search's heat or hard shakes had put an atom on another element's site, or sunk one metal below another, which takes diffusion. The slab's middle, with 16 of its atoms, was held as in the crystal. The rest was relaxed on 8 k-points, and the energy is on 15 k-points, with Gaussian smearing of 0.1 eV and, where its faces differ, a dipole correction. A relaxation had that only if the slab has a gap and its two vacuum levels differ by over 1 eV. The closed cell has the same points in the plane, and its cut was opened by lengthening its third vector, with fewer points along that as it opens. All values are from plane waves to 600 eV and the PAW datasets Ga_h, N_GW_new and Se_GW. Stresses were corrected for the basis's Pulay stress. Moments, parallel on each face, were tried on the atoms that lose bonds, in the rigid cut and in any low slab with a gap under 0.6 eV. A magnetic state is given if it's over 4 meV lower, so where moments are just setting in, a traction can be too high by a few per cent of the peak. PBEsol and r²SCAN+rVV10 repeated the key energies, and the traction at r²SCAN's peak, as single points on its structures, strained to their own lattices, but for r²SCAN+rVV10, which is on r²SCAN's. HSE06 repeated the relaxed work on the unstrained structures and 4 k-points, with r²SCAN's change to the finer mesh added. The other functionals had the starting moments of r²SCAN's magnetic states, and tried no others. Bader's charges are from critic2. Neighbours are listed out to 2.38 Å, or to 1.22 times the nearest one's distance if that is more, and gaps are those on the k-mesh. There is no spin–orbit coupling, zero-point motion or temperature.", "known_errors": "Values of this sort haven't been checked against measurements. In a few tests, a finer k-mesh, a thicker slab or single points in a second code, our DFT code, moved a guest's change in the relaxed work by about 0.01 eV, or under 1% of its cell's work. A harder search of 9 random cases moved none by over 0.01 eV. Those forms are included, but a face, or a guest on a site, may have a lower one too. The changes in the rigid work and the traction depend far more on the guest's form, and on how it lies to the cut: with N in AlN, two equally low forms give the first as 0.0 and −1.0 eV. ", "doubts": ["Some of these results are doubtful; see the notes after them."], "change_in_the_relaxed_work_eV_per_guest": {"r2SCAN": -4.0, "PBEsol": -3.44, "r2SCAN+rVV10": -3.99, "HSE06": -4.14}, "agreement_on_that_change": "The methods agree on the sign. They span 0.7 eV, or 18% of their mean size.", "change_in_the_relaxed_work_percent": {"r2SCAN": -26.1, "PBEsol": -23.5, "r2SCAN+rVV10": -23.4, "HSE06": -27.9}, "change_in_the_rigid_work_eV_per_guest": {"r2SCAN": -3.37, "PBEsol": -3.05, "r2SCAN+rVV10": -3.37}, "change_in_the_peak_traction_percent": {"r2SCAN": -13.6, "PBEsol": -12.8, "r2SCAN+rVV10": -13.1}, "agreement_on_the_traction's_change": "The methods agree on the sign. They span 0.8 percentage points, or 6% of their mean size.", "relaxed_work_of_separation_J_per_m2": {"with_guests": {"r2SCAN": 2.74, "PBEsol": 2.71, "r2SCAN+rVV10": 3.16, "HSE06": 2.58}, "clean": {"r2SCAN": 3.71, "PBEsol": 3.55, "r2SCAN+rVV10": 4.13, "HSE06": 3.58}}, "peak_traction_GPa": {"with_guests": {"r2SCAN": 32.3, "PBEsol": 31.4, "r2SCAN+rVV10": 33.5}, "clean": {"r2SCAN": 37.4, "PBEsol": 36.0, "r2SCAN+rVV10": 38.6}}, "cut": {"bonds_broken_in_the_cell": "8 Ga–N of 1.95 Å", "outermost_atoms": "4 Ga + 4 N on both faces", "gap_between_its_atomic_planes_ang": 1.84}, "perfect_crystal_r2SCAN": {"space_group": "P6_3mc (186)", "conventional_cell_to_which_the_indices_refer": {"a_ang": 3.187, "c_ang": 5.192, "gamma": 120.0}, "gap_eV": 2.31, "atoms": [{"element": "Ga", "neighbours_ang": "4 N at 1.950", "bader_charge_e": 1.63}, {"element": "N", "neighbours_ang": "4 Ga at 1.950", "bader_charge_e": -1.63}]}, "guest_in_the_crystal_r2SCAN": {"distance_from_the_cut's_middle_ang": 0.93, "neighbours_ang": "2 Ga at 2.328, 2 Ga at 2.339", "bader_charge_e": -0.91, "expansion_along_the_normal_ang": 0.18, "gap_eV": 0.0, "starts_on_the_coarser_mesh": [{"start": "one of the search's", "ended": "as the one given"}, {"start": "a shake of the best", "energy_eV": 0.0}], "structure": {"cell_ang": [[6.375, -5.192, 0.0], [6.375, 5.192, 0.0], [0.0, 0.0, 11.219]], "atoms_ang": ["Ga 0.000 -0.135 1.289", "N 0.000 -2.031 0.977", "Ga 1.625 -2.625 1.901", "N 1.612 -4.563 1.890", "Ga 1.616 -0.004 3.795", "N 1.598 -1.961 3.741", "Ga 3.191 -2.598 4.672", "N 3.163 -4.551 4.676", "Ga 3.220 -0.006 6.495", "N 3.191 -1.959 6.524", "Ga 4.777 -2.587 7.469", "N 4.742 -4.554 7.429", "Ga 4.799 0.072 9.315", "N 4.748 -1.887 9.313", "Ga 6.375 -2.198 10.287", "Ga 3.187 -0.017 0.946", "N 3.194 -1.974 0.930", "Ga 4.788 -2.590 1.890", "N 4.748 -4.558 1.946", "Ga 4.789 -0.009 3.739", "N 4.784 -1.965 3.739", "Ga 6.375 -2.601 4.680", "N 6.375 -4.560 4.694", "Ga 6.375 -0.006 6.517", "N 6.375 -1.967 6.537", "Ga 7.972 -2.587 7.469", "N 8.008 -4.554 7.429", "Ga 7.950 0.072 9.315", "N 8.002 -1.887 9.313", "Ga 9.535 -2.608 10.299", "N 9.607 -4.556 10.303", "Ga 6.375 0.066 0.972", "N 6.375 -1.890 0.971", "Ga 7.961 -2.590 1.890", "N 8.001 -4.558 1.946", "Ga 7.961 -0.009 3.739", "N 7.965 -1.965 3.739", "Ga 9.559 -2.598 4.672", "N 9.587 -4.551 4.676", "Ga 9.530 -0.006 6.495", "N 9.559 -1.959 6.524", "Ga 11.154 -2.609 7.440", "N 11.165 -4.553 7.456", "Ga 10.872 -0.125 9.173", "N 11.123 -2.023 9.317", "Ga 12.750 -2.569 10.289", "N 12.750 -4.541 10.300", "Ga 9.562 -0.017 0.946", "N 9.556 -1.974 0.930", "Ga 11.124 -2.625 1.901", "N 11.138 -4.563 1.890", "Ga 11.133 -0.004 3.795", "N 11.152 -1.961 3.741", "Ga 12.750 -2.598 4.669", "N 12.750 -4.557 4.671", "Ga 12.750 -0.004 6.542", "N 12.750 -1.957 6.529", "Ga 14.345 -2.609 7.440", "N 14.334 -4.553 7.456", "Ga 14.627 -0.125 9.173", "N 14.376 -2.023 9.317", "Ga 15.964 -2.608 10.299", "N 15.893 -4.556 10.303", "Se 6.375 -4.536 10.307"]}}, "guest_on_a_face_r2SCAN": {"face": "upper", "height_over_the_host's_outermost_atom_ang": 0.52, "neighbours_ang": "2 Ga at 2.405, 1 Ga at 2.505", "bader_charge_e": -0.81, "moment_muB": 0.07, "slab_gap_eV": 0.44, "ionisation_energy_of_the_highest_filled_level_which_may_be_a_surface_state_eV": {"upper_face": 4.66, "lower_face": 4.38}, "moment_muB_per_cell": 1.0, "starts_on_the_coarser_mesh": [{"start": "one of the search's", "energy_eV": 0.26, "face": "upper", "height_over_the_host's_outermost_atom_ang": 0.57, "neighbours_ang": "2 Ga at 2.418, 1 Ga at 2.502"}, {"start": "a trial of moments", "ended": "as the one given"}, {"start": "a shake of the best", "energy_eV": 0.0}], "structure": {"cell_ang": [[6.375, -5.192, 0.0], [6.375, 5.192, 0.0], [0.0, 0.0, 21.7]], "atoms_ang": ["Ga 0.000 -0.169 6.521", "N 0.000 -1.965 6.283", "Ga 1.594 -2.586 7.079", "N 1.595 -4.537 7.156", "Ga 1.595 -0.027 9.053", "N 1.594 -1.971 9.022", "Ga 3.188 -2.597 9.930", "N 3.188 -4.552 9.930", "Ga 3.188 -0.001 11.771", "N 3.188 -1.956 11.771", "Ga 4.803 -2.599 12.690", "N 4.797 -4.558 12.710", "Ga 4.792 0.026 14.585", "N 4.800 -1.931 14.552", "Ga 6.375 -2.288 15.708", "Ga 3.188 -0.168 6.523", "N 3.187 -1.964 6.283", "Ga 4.782 -2.586 7.078", "N 4.782 -4.537 7.153", "Ga 4.783 -0.029 9.058", "N 4.781 -1.972 9.021", "Ga 6.375 -2.597 9.930", "N 6.375 -4.552 9.930", "Ga 6.375 -0.001 11.771", "N 6.375 -1.956 11.771", "Ga 7.947 -2.599 12.690", "N 7.952 -4.558 12.710", "Ga 7.958 0.026 14.585", "N 7.950 -1.931 14.552", "Ga 9.540 -2.740 15.175", "N 9.605 -4.536 15.413", "Ga 6.375 -0.168 6.525", "N 6.375 -1.963 6.282", "Ga 7.968 -2.586 7.078", "N 7.968 -4.537 7.153", "Ga 7.967 -0.029 9.058", "N 7.968 -1.972 9.021", "Ga 9.562 -2.597 9.930", "N 9.562 -4.552 9.930", "Ga 9.562 -0.001 11.771", "N 9.562 -1.956 11.771", "Ga 11.152 -2.624 12.632", "N 11.155 -4.563 12.660", "Ga 11.055 -0.008 14.580", "N 11.141 -1.944 14.515", "Ga 12.750 -2.724 15.186", "N 12.750 -4.531 15.380", "Ga 9.562 -0.168 6.523", "N 9.563 -1.964 6.283", "Ga 11.156 -2.586 7.079", "N 11.155 -4.537 7.156", "Ga 11.155 -0.027 9.053", "N 11.156 -1.971 9.022", "Ga 12.750 -2.597 9.930", "N 12.750 -4.552 9.930", "Ga 12.750 -0.001 11.771", "N 12.750 -1.956 11.771", "Ga 14.348 -2.624 12.632", "N 14.345 -4.563 12.660", "Ga 14.445 -0.008 14.580", "N 14.358 -1.944 14.515", "Ga 15.959 -2.740 15.175", "N 15.894 -4.536 15.413", "Se 6.375 -4.740 16.223"]}}, "clean_slab_r2SCAN": {"slab_gap_eV": 1.92, "ionisation_energy_of_the_highest_filled_level_which_may_be_a_surface_state_eV": 5.81, "largest_move_from_the_crystal's_sites_ang": 0.32}, "rigid_opening_with_guests_r2SCAN": {"columns": ["opening_ang", "energy_J_per_m2", "traction_GPa", "gap_eV", "largest_moment_muB"], "rows": ["0 | 0.0 | 0.2 | 0.0 | –", "0.25 | 0.441 | 28.6 | 0.0 | –", "0.45 | 1.06 | 32.3 | 0.0 | –", "0.65 | 1.685 | 29.4 | 0.0 | –", "0.9 | 2.354 | 23.3 | 0.0 | –", "1.4 | 3.203 | 11.7 | 0.0 | –", "2.2 | 3.733 | 3.36 | 0.0 | –", "apart | 3.963 | – | 0.0 | 0.12"]}, "rigid_opening_clean_r2SCAN": {"columns": ["opening_ang", "energy_J_per_m2", "traction_GPa", "gap_eV"], "rows": ["0 | 0.0 | 0.19 | 2.31", "0.25 | 0.491 | 32.5 | 2.12", "0.45 | 1.204 | 37.4 | 1.92", "0.65 | 1.931 | 35.0 | 1.71", "0.9 | 2.73 | 28.5 | 1.45", "1.4 | 3.792 | 15.0 | 1.02", "2.2 | 4.479 | 4.8 | 0.72", "apart | 4.778 | – | 0.74"]}, "notes_on_the_results": {"doubts": ["From either of two starts, a single point for PBEsol's value kept under half the moments of the state that it repeats, so it may be another magnetic state's."]}, "run_times": ["r²SCAN relaxation of the crystal, in VASP (4 atoms): 266 s on 16 vCPUs (AMD EPYC).", "a search of cuts and their faces on the learned potential PET-MAD (16 atoms): 116 s on 16 vCPUs (AMD EPYC).", "r²SCAN relaxation of a slab, in VASP (16 atoms): 957 s on 16 vCPUs (AMD EPYC).", "r²SCAN relaxation of a slab, from a shake, in VASP (16 atoms): 682 s on 16 vCPUs (AMD EPYC).", "a search of faces in a wider cell on the learned potential PET-MAD (64 atoms): 796 s on 16 vCPUs (AMD EPYC).", "r²SCAN relaxation of a slab, in VASP, 3 runs (64 atoms): 1,325 to 4,828 s each on 32 vCPUs (AMD EPYC).", "r²SCAN relaxation of a slab, from a shake, in VASP, 2 runs (64 atoms): 5,682 to 5,684 s each on 32 vCPUs (AMD EPYC).", "a search of a guest's sites on the learned potential PET-MAD (64 atoms): 250 s on 16 vCPUs (AMD EPYC).", "r²SCAN single point of the closed cell, in VASP, 5 runs (64 atoms): 371 to 1,493 s each on 32 vCPUs (AMD EPYC, Intel Xeon).", "r²SCAN single point of a slab, in VASP, 6 runs (64 atoms): 1,349 to 5,409 s each on 32 vCPUs (AMD EPYC, Intel Xeon).", "r²SCAN single point of a partly opened cut, in VASP, 12 runs (64 atoms): 931 to 5,070 s each on 32 vCPUs (AMD EPYC, Intel Xeon).", "PBEsol relaxation of the crystal, in VASP (4 atoms): 34 s on 16 vCPUs (AMD EPYC).", "PBEsol single point of the closed cell, in VASP, 2 runs (64 atoms): 532 to 658 s each on 32 vCPUs (AMD EPYC).", "PBEsol single point of a slab, in VASP, 6 runs (64 atoms): 1,044 to 2,866 s each on 32 vCPUs (AMD EPYC, Intel Xeon).", "PBEsol single point of a partly opened cut, in VASP, 2 runs (64 atoms): 614 to 931 s each on 32 vCPUs (AMD EPYC).", "r²SCAN+rVV10 single point of the closed cell, in VASP, 2 runs (64 atoms): 1,183 to 2,496 s each on 32 vCPUs (AMD EPYC).", "r²SCAN+rVV10 single point of a slab, in VASP, 4 runs (64 atoms): 1,398 to 10,968 s each on 32 vCPUs (AMD EPYC, Intel Xeon).", "r²SCAN+rVV10 single point of a partly opened cut, in VASP, 2 runs (64 atoms): 1,674 to 1,979 s each on 32 vCPUs (AMD EPYC, Intel Xeon).", "HSE06 single point of the closed cell, in VASP, 2 runs (64 atoms): 3,019 to 3,722 s each on 32 vCPUs (AMD EPYC, Intel Xeon).", "HSE06 single point of a slab, in VASP, 2 runs (64 atoms): 10,898 to 18,012 s each on 32 vCPUs (AMD EPYC).", "r²SCAN relaxation of the crystal with its guest, in VASP (64 atoms): 3,586 s on 32 vCPUs (AMD EPYC).", "r²SCAN trial of moments, in VASP (64 atoms): 2,594 s on 32 vCPUs (AMD EPYC).", "r²SCAN relaxation of the crystal with its guest, from a shake, in VASP (64 atoms): 4,856 s on 32 vCPUs (AMD EPYC)."]}